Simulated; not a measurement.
{"formula": "TaNb4S8", "space_group": "P6_3/mmc", "property": "magnetic ground state among collinear orders", "method": {"name": "r²SCAN", "program": "dft", "known_error": "On metals with no moment on V to Ni or in an f shell in our tests, it told rightly whether a magnet has a net moment or is an antiferromagnet in 4 of 7, gave moments to 7 of 18 that have no magnetic order, and made weak magnets' moments several times too large. Its competing phases and elements may have used any of our builds. Put on one zero, their energies agreed within 0.13 meV per atom in nine of ten, but about one magnetic run in fifty ended in another state."}, "notes": ["The moments are spins alone, and a site's is that within a sphere whose radius is about 0.4 of its atom's shortest bond.", "A label such as Nb2 counts that element's sites, in the structure's order.", "The values with spin–orbit coupling rest on a further run, with no atom moved and the spins started along c. All the others leave it out.", "The polarisation is averaged over about 0.1 eV.", "The magnetic orders were compared without spin–orbit coupling, which is strong on Ta, and can change which is lowest.", "r²SCAN can give a metal moments that are too large, or that the real one lacks, and can choose the wrong order."], "caution": "Some of these results are doubtful; see the notes after them.", "structure": {"cell": {"a": 6.678, "c": 12.497}, "sites": [["Ta", "2a", 0, 0, 0], ["Nb", "2b", 0, 0, 0.25], ["Nb", "6h", 0.4945, 0.989, 0.25], ["S", "4f", "1/3", "2/3", 0.1226], ["S", "12k", 0.1669, 0.3338, 0.6236]], "relaxed_in": "r²SCAN", "starting_structure": "a guess, made by putting other elements into another crystal's structure, and relaxing or resizing it with learned potentials"}, "values": {"magnetic_order": "ferromagnetic", "kind_of_order_is_decided_in_this_method": true, "net_moment_μB_per_formula_unit": 1.08, "magnetisation_T": 0.052, "site_moments_μB": {"Ta": 0.55, "Nb2": [0.04, 0.0]}, "spin_polarisation_at_fermi_level_percent": 87, "with_spin_orbit": {"sizes_of_spin_moments_μB": {"Ta": 0.54}, "net_spin_moment_μB_per_formula_unit": 1.04}, "without_it_on_the_same_k_points": {"sizes_of_spin_moments_μB": {"Ta": 0.55}, "net_spin_moment_μB_per_formula_unit": 1.05}, "list_of_orders": [{"order": "parallel spins", "energy_meV_per_magnetic_atom": 0}, {"order": "spins opposed in all of the Ta–Ta pairs at 6.25 Å and 2/3 at 6.68 Å", "energy_meV_per_magnetic_atom": 7.9}, {"order": "spins opposed in none of the Ta–Ta pairs at 6.25 Å and 2/3 at 6.68 Å", "energy_meV_per_magnetic_atom": 8.3}, {"order": "spins opposed in half of the Ta–Ta pairs at 6.25 Å and none at 6.68 Å", "energy_meV_per_magnetic_atom": 8.4}]}, "ground_state": {"method": "r²SCAN", "program": "dft", "energy_above_hull_meV_per_atom": 14}, "notes_on_the_results": {"notes": ["By their coarse meshes of k-points, the list's energies can be several meV off.", "This is the lowest state found from 15 collinear starts. The list's distances and energies, per Ta, are from rougher runs with fewer k-points, on one structure close to the final one. With the two compared states relaxed and with the full k-points, the best other state lies 8.3 meV per Ta higher. The list leaves out further states, from +11.8 up.", "Parallel spins gain 6.3 meV per Ta on leaving the crystal's symmetry, under which the electrons share a degenerate level's orbitals equally. That comes from filling some of those orbitals rather than others, together with the distortion, and mostly from the filling if the atoms hardly move."]}}